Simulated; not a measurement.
{"formula": "YAgS2", "space_group": "Pnma", "property": "effective masses", "method": {"name": "r²SCAN without spin–orbit coupling or phonons, as the bare bands' conductivity masses, averaged over each edge's carriers at 300 K", "program": "The DFT code and BoltzTraP2 26.3.1", "known_error": "In our tests against HSE06 with spin–orbit coupling, r²SCAN's mean masses were 8% off for the electrons of 12 semiconductors and 13% off for the holes of nine, which were mostly too light."}, "notes": ["A carrier's mass is the harmonic mean over directions.", "The distance to the next band is the least at one k-point, among the states within 0.1 eV of the edge.", "The remaining notes are on the crystal's structure and ground state.", "r²SCAN puts Cu's and Ag's filled d levels too high, so such a compound's gap is typically 0.6 to 1.1 eV too narrow, and can close."], "values": {"electron_mass_mₑ": 1.2, "electron_masses_by_direction_mₑ": {"along b": 0.54, "along c": 3.0, "along a": 4.2}, "electron_density_of_states_mass_mₑ": 2.3, "effective_density_of_conduction_states_at_300_K_per_cm3": 8.7e+19, "conduction_bottom_at": "Γ", "distance_to_the_next_conduction_band_eV": 0.0, "hole_mass_mₑ": 0.92, "hole_masses_by_direction_mₑ": {"along c": 0.62, "along a": 0.91, "along b": 1.8}, "hole_density_of_states_mass_mₑ": 0.93, "effective_density_of_valence_states_at_300_K_per_cm3": 2.2e+19, "valence_top_at": "Γ", "distance_to_the_next_valence_band_eV": 0.09}, "structure": {"cell": {"a": 13.459, "b": 4.059, "c": 6.684}, "sites": [["Ag", "4c", 0.0718, 0.25, 0.0792], ["Y", "4c", 0.363, 0.25, 0.0108], ["S", "4c", 0.0369, 0.25, 0.713], ["S", "4c", 0.2205, 0.25, 0.301]], "relaxed_in": "r²SCAN", "starting_structure": "a guess, made by putting other elements into another crystal's structure, and relaxing or resizing it with learned potentials"}, "ground_state": {"method": "r²SCAN", "program": "dft", "energy_above_hull_meV_per_atom": 0, "magnetic_order": "none"}, "run_times": {"this_property": ["r²SCAN single point with band energies, 5 runs (16 atoms, 24 k-points): from 10 s (bands at 40 k-points) to 34 s (bands at 320 k-points) on 16 vCPUs (AMD EPYC), summing to 2.1 min.", "BoltzTraP2, band interpolation and Boltzmann transport (16 atoms, 11 bands, 472 irreducible k-points): 9 s on 4 vCPUs (AMD EPYC).", "Together these used 34 vCPU-minutes."]}}